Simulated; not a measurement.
{"series": "Thermal ALD from Ti(C6H6)2 and AlI3 and then H2", "what_changes": "the film or its face", "about": "These values are gathered from the members' own records, and the series may have further members that aren't given here. A pair of members is compared in the methods that have both. The methods disagree on it if two put it in opposite orders, each by more than any stated margin, and it's otherwise too close to tell if one is within that margin. Signs are counted likewise. A percentage is null where the mean size is within the margin. Agreement between methods doesn't show that they're right.", "quantities": [{"quantity": "the lowest temperature at which one dose of the precursor by itself leaves a C atom a nm² in broken ligands, in K", "methods_and_checks": ["Our own mean-field simulations of thermal ALD on one face of the film, every 25 °C from 50 to 650 °C, with rate constants from plane-wave DFT: rev-vdW-DF2's structures and vibrations, and each functional's single points. Doses are 10 Pa of the precursor for 2 s and 100 Pa of each co-reactant for 10 s. optB88-vdW is close kin to rev-vdW-DF2, and RPBE has no dispersion, which can give a molecule a false barrier to landing. The model has only the film's own surface and buries free carbon only where a quantity says so, so it can miss the decomposition that ends a real window. It assumes that by-products never return, so that an uphill cycle can run, that a dose of Si or B limits itself, and that just one layer of a compound film can react in a cycle, and mixes freely. It also assumes that H and a co-reactant's own species don't crowd the precursor's, though in DFT's layers they do. Many windows rest on that, so a note gives rev-vdW-DF2's value with shared crowding where it differs. Each cycle has its own list of steps, whose choice can change a carbon-bearing precursor's growth hundreds of times, and decide whether there is any. A full layer can jam, since a step's products need their whole size in it, which can give a false lack of growth. Growth can be very sensitive to those sizes: making one residue 7% smaller cut one cycle's a hundredfold, and giving fragments that differ only in H their own sizes, in place of one, moved some onsets by over 200 K, in several functionals alike. Growth counts as the film's where it's near its composition, the precursor doesn't go on depositing with its residues, and no one foreign solid stays favoured, with over one atom a nm² of its foreign elements on the face, through all the doses (in unlimited growth, the precursor's) of the last cycle, or of most of the last ones where they swing. One usually is after some dose, so a real film may be impure. Growth doesn't count as self-limited where a longer dose of the precursor, or of a co-reactant with Al or Zn, was found to raise the deposit steeply, to several layers. All four functionals put every checked deposition from a halide, a carbonyl or RuO4 too far uphill, by about half of its enthalpy's mean size, so a lack of growth, or etching, may be false even where they agree. This model missed our pass mark against published processes (70% of each outcome right, and temperatures within 50 K, better than guessing their median and 75% in order). So did an earlier version, whose cases guided its changes. It ran at its own doses, on flat faces, and is fitted to no case, but wasn't built blind to any. Growth counted, self-limited or not, at any temperature that the paper tried, unless one foreign solid stayed favoured. The figures are rev-vdW-DF2's. Its new cases are too few for a pass. Of 6 processes that grew the metal, it grew it in 3, but all of those are just old cases with one more dose. In 6 that grew an oxide or a nitride, it grew no metal, but nothing else either. For 7 precursors, its temperatures of decomposition were a mean 219 K from the published ones (42% of the absolute temperature; +162 K with its sign), or 120 K (23%; +40 K) if their carbon can become graphite, against 85 K for guessing their median. Many of the published ones are only upper bounds, and one is disputed. On the old cases, which are no test of the changes, it grew the metal in 19 of the 24 that did (RPBE in 4, and rev-vdW-DF2 in 2 if every adsorbate crowds every other), and wrongly in 3 of the 11 that didn't. It was off by 78 K (16%; +58 K) in 18 lowest reported temperatures of growth, against 47 K for guessing, and by 267 K (50%; +255 K) in 8 of decomposition, or 126 K (24%; +37 K) with graphite, against 86 K. Temperatures outside 50 to 650 °C count as those ends, and without graphite 9 of the 15 precursors didn't decompose below 650 °C. Most of the processes that grew the metal burn the ligands of Ru, Rh or Ir, and none confirms the model's growth from a chloride, or of a silicide or an aluminide. The model also missed our pass mark on published processes for Co, Cu, Ni, Pt, W and four nitrides, with no silicide or aluminide among them. They were listed beforehand, but the model was then changed after runs on closely related cycles, and a few weren't calculated. In rev-vdW-DF2 it grew the metal in 13 of 15 that did (7 if every adsorbate crowds every other, and 4 in RPBE), though two of those were only a Cu precursor's own decomposition. The count stayed at 13 until more of nitrogen's steps were added, which made it 14, but that came after these results had been seen, so the gain is no test. It grew the metal in just 2 of 12 more that had been set aside as poorer tests. It grew a conducting nitride in 2 of 10 that did, and only from 450 °C. Of 28 that gave an oxide, another nitride or nothing, it wrongly grew the conductor in 11 (4 with that crowding), and nothing in 14. With O₂ or O₃ as the only co-reactant, all 12 processes of Co, Cu, Ni and W really gave oxides, but it gave the metal in 7. It was off by a mean 122 K (23% of the absolute temperature; +89 K with its sign) in 11 lowest reported temperatures of growth, most of all on the nitrides, against 79 K for guessing their median. In 11 temperatures of decomposition, many only bounds and none on Cu or Ni, it was off by 264 K (51%; +264 K), or 135 K (26%; +84 K) with graphite, against 66 K. Those figures count as 650 °C the 2 that didn't grow below that, and the 7 that didn't decompose (1 with graphite)."], "members": [{"member": "Al₃Ti(110)", "note": "None up to 923 K in RPBE. Perhaps lower in rev-vdW-DF2, r²SCAN+rVV10 and optB88-vdW. The precursor's carbon has no sink in the model's main runs, so any that stays shuts the face, and limits the growth by assumption. A lack of deposition by the precursor alone, or a window's upper end, is therefore no sign that it's stable. Only bare C atoms and chains become graphite, so any other fragments can jam the face, and delay that by over 100 K.", "rev-vdW-DF2": 323.0, "r²SCAN+rVV10": 323.0, "optB88-vdW": 323.0}, {"member": "γ-TiAl(110)", "note": "None up to 923 K in RPBE. Perhaps lower in rev-vdW-DF2, r²SCAN+rVV10 and optB88-vdW. The precursor's carbon has no sink in the model's main runs, so any that stays shuts the face, and limits the growth by assumption. A lack of deposition by the precursor alone, or a window's upper end, is therefore no sign that it's stable. In the other limit, if its carbon can also become graphite with no barrier, which may be too easy, the precursor alone first goes on depositing at 325 °C in rev-vdW-DF2. Only bare C atoms and chains become graphite, so any other fragments can jam the face, and delay that by over 100 K. Near or below the simulated amounts of C*, DFT's layers rebuild the face or react, so their saturation is unsure, and a real face may go on reacting.", "rev-vdW-DF2": 323.0, "r²SCAN+rVV10": 323.0, "optB88-vdW": 323.0}], "agreement": {"margin": 25.0, "all methods": {"on_each_member's_sign": {"agree": 2, "disagree": 0}, "on_each_pair's_order": {"agree": 0, "disagree": 0, "too_close_to_tell": 1}}, "r²SCAN+rVV10 against rev-vdW-DF2": {"on_each_member's_sign": {"agree": 2, "disagree": 0}, "on_each_pair's_order": {"agree": 0, "disagree": 0, "too_close_to_tell": 1}, "mean_difference": 0.0, "mean_absolute_difference_as_percent_of_the_mean_size": 0.0, "mean_absolute_difference_in_changes_between_members_as_percent_of_their_mean_size": null}, "optB88-vdW against rev-vdW-DF2": {"on_each_member's_sign": {"agree": 2, "disagree": 0}, "on_each_pair's_order": {"agree": 0, "disagree": 0, "too_close_to_tell": 1}, "mean_difference": 0.0, "mean_absolute_difference_as_percent_of_the_mean_size": 0.0, "mean_absolute_difference_in_changes_between_members_as_percent_of_their_mean_size": null}}}, {"quantity": "the lowest temperature at which the precursor by itself goes on depositing if its carbon can also become graphite with no barrier, in K", "methods_and_checks": ["Our own mean-field simulations of thermal ALD on one face of the film, every 25 °C from 50 to 650 °C, with rate constants from plane-wave DFT: rev-vdW-DF2's structures and vibrations, and each functional's single points. Doses are 10 Pa of the precursor for 2 s and 100 Pa of each co-reactant for 10 s. optB88-vdW is close kin to rev-vdW-DF2, and RPBE has no dispersion, which can give a molecule a false barrier to landing. The model has only the film's own surface and buries free carbon only where a quantity says so, so it can miss the decomposition that ends a real window. It assumes that by-products never return, so that an uphill cycle can run, that a dose of Si or B limits itself, and that just one layer of a compound film can react in a cycle, and mixes freely. It also assumes that H and a co-reactant's own species don't crowd the precursor's, though in DFT's layers they do. Many windows rest on that, so a note gives rev-vdW-DF2's value with shared crowding where it differs. Each cycle has its own list of steps, whose choice can change a carbon-bearing precursor's growth hundreds of times, and decide whether there is any. A full layer can jam, since a step's products need their whole size in it, which can give a false lack of growth. Growth can be very sensitive to those sizes: making one residue 7% smaller cut one cycle's a hundredfold, and giving fragments that differ only in H their own sizes, in place of one, moved some onsets by over 200 K, in several functionals alike. Growth counts as the film's where it's near its composition, the precursor doesn't go on depositing with its residues, and no one foreign solid stays favoured, with over one atom a nm² of its foreign elements on the face, through all the doses (in unlimited growth, the precursor's) of the last cycle, or of most of the last ones where they swing. One usually is after some dose, so a real film may be impure. Growth doesn't count as self-limited where a longer dose of the precursor, or of a co-reactant with Al or Zn, was found to raise the deposit steeply, to several layers. All four functionals put every checked deposition from a halide, a carbonyl or RuO4 too far uphill, by about half of its enthalpy's mean size, so a lack of growth, or etching, may be false even where they agree. This model missed our pass mark against published processes (70% of each outcome right, and temperatures within 50 K, better than guessing their median and 75% in order). So did an earlier version, whose cases guided its changes. It ran at its own doses, on flat faces, and is fitted to no case, but wasn't built blind to any. Growth counted, self-limited or not, at any temperature that the paper tried, unless one foreign solid stayed favoured. The figures are rev-vdW-DF2's. Its new cases are too few for a pass. Of 6 processes that grew the metal, it grew it in 3, but all of those are just old cases with one more dose. In 6 that grew an oxide or a nitride, it grew no metal, but nothing else either. For 7 precursors, its temperatures of decomposition were a mean 219 K from the published ones (42% of the absolute temperature; +162 K with its sign), or 120 K (23%; +40 K) if their carbon can become graphite, against 85 K for guessing their median. Many of the published ones are only upper bounds, and one is disputed. On the old cases, which are no test of the changes, it grew the metal in 19 of the 24 that did (RPBE in 4, and rev-vdW-DF2 in 2 if every adsorbate crowds every other), and wrongly in 3 of the 11 that didn't. It was off by 78 K (16%; +58 K) in 18 lowest reported temperatures of growth, against 47 K for guessing, and by 267 K (50%; +255 K) in 8 of decomposition, or 126 K (24%; +37 K) with graphite, against 86 K. Temperatures outside 50 to 650 °C count as those ends, and without graphite 9 of the 15 precursors didn't decompose below 650 °C. Most of the processes that grew the metal burn the ligands of Ru, Rh or Ir, and none confirms the model's growth from a chloride, or of a silicide or an aluminide. The model also missed our pass mark on published processes for Co, Cu, Ni, Pt, W and four nitrides, with no silicide or aluminide among them. They were listed beforehand, but the model was then changed after runs on closely related cycles, and a few weren't calculated. In rev-vdW-DF2 it grew the metal in 13 of 15 that did (7 if every adsorbate crowds every other, and 4 in RPBE), though two of those were only a Cu precursor's own decomposition. The count stayed at 13 until more of nitrogen's steps were added, which made it 14, but that came after these results had been seen, so the gain is no test. It grew the metal in just 2 of 12 more that had been set aside as poorer tests. It grew a conducting nitride in 2 of 10 that did, and only from 450 °C. Of 28 that gave an oxide, another nitride or nothing, it wrongly grew the conductor in 11 (4 with that crowding), and nothing in 14. With O₂ or O₃ as the only co-reactant, all 12 processes of Co, Cu, Ni and W really gave oxides, but it gave the metal in 7. It was off by a mean 122 K (23% of the absolute temperature; +89 K with its sign) in 11 lowest reported temperatures of growth, most of all on the nitrides, against 79 K for guessing their median. In 11 temperatures of decomposition, many only bounds and none on Cu or Ni, it was off by 264 K (51%; +264 K), or 135 K (26%; +84 K) with graphite, against 66 K. Those figures count as 650 °C the 2 that didn't grow below that, and the 7 that didn't decompose (1 with graphite)."], "members": [{"member": "Al₃Ti(110)", "note": "No temperature can be given in RPBE. The precursor's carbon has no sink in the model's main runs, so any that stays shuts the face, and limits the growth by assumption. A lack of deposition by the precursor alone, or a window's upper end, is therefore no sign that it's stable. Only bare C atoms and chains become graphite, so any other fragments can jam the face, and delay that by over 100 K."}, {"member": "γ-TiAl(110)", "note": "No temperature can be given in RPBE. The precursor's carbon has no sink in the model's main runs, so any that stays shuts the face, and limits the growth by assumption. A lack of deposition by the precursor alone, or a window's upper end, is therefore no sign that it's stable. In the other limit, if its carbon can also become graphite with no barrier, which may be too easy, the precursor alone first goes on depositing at 325 °C in rev-vdW-DF2. Only bare C atoms and chains become graphite, so any other fragments can jam the face, and delay that by over 100 K. Near or below the simulated amounts of C*, DFT's layers rebuild the face or react, so their saturation is unsure, and a real face may go on reacting.", "rev-vdW-DF2": 598.0, "optB88-vdW": 598.0}]}, {"quantity": "the width of the film's window of self-limited growth up to 400 °C, in K (25 for each temperature in it)", "methods_and_checks": ["Our own mean-field simulations of thermal ALD on one face of the film, every 25 °C from 50 to 650 °C, with rate constants from plane-wave DFT: rev-vdW-DF2's structures and vibrations, and each functional's single points. Doses are 10 Pa of the precursor for 2 s and 100 Pa of each co-reactant for 10 s. optB88-vdW is close kin to rev-vdW-DF2, and RPBE has no dispersion, which can give a molecule a false barrier to landing. The model has only the film's own surface and buries free carbon only where a quantity says so, so it can miss the decomposition that ends a real window. It assumes that by-products never return, so that an uphill cycle can run, that a dose of Si or B limits itself, and that just one layer of a compound film can react in a cycle, and mixes freely. It also assumes that H and a co-reactant's own species don't crowd the precursor's, though in DFT's layers they do. Many windows rest on that, so a note gives rev-vdW-DF2's value with shared crowding where it differs. Each cycle has its own list of steps, whose choice can change a carbon-bearing precursor's growth hundreds of times, and decide whether there is any. A full layer can jam, since a step's products need their whole size in it, which can give a false lack of growth. Growth can be very sensitive to those sizes: making one residue 7% smaller cut one cycle's a hundredfold, and giving fragments that differ only in H their own sizes, in place of one, moved some onsets by over 200 K, in several functionals alike. Growth counts as the film's where it's near its composition, the precursor doesn't go on depositing with its residues, and no one foreign solid stays favoured, with over one atom a nm² of its foreign elements on the face, through all the doses (in unlimited growth, the precursor's) of the last cycle, or of most of the last ones where they swing. One usually is after some dose, so a real film may be impure. Growth doesn't count as self-limited where a longer dose of the precursor, or of a co-reactant with Al or Zn, was found to raise the deposit steeply, to several layers. All four functionals put every checked deposition from a halide, a carbonyl or RuO4 too far uphill, by about half of its enthalpy's mean size, so a lack of growth, or etching, may be false even where they agree. This model missed our pass mark against published processes (70% of each outcome right, and temperatures within 50 K, better than guessing their median and 75% in order). So did an earlier version, whose cases guided its changes. It ran at its own doses, on flat faces, and is fitted to no case, but wasn't built blind to any. Growth counted, self-limited or not, at any temperature that the paper tried, unless one foreign solid stayed favoured. The figures are rev-vdW-DF2's. Its new cases are too few for a pass. Of 6 processes that grew the metal, it grew it in 3, but all of those are just old cases with one more dose. In 6 that grew an oxide or a nitride, it grew no metal, but nothing else either. For 7 precursors, its temperatures of decomposition were a mean 219 K from the published ones (42% of the absolute temperature; +162 K with its sign), or 120 K (23%; +40 K) if their carbon can become graphite, against 85 K for guessing their median. Many of the published ones are only upper bounds, and one is disputed. On the old cases, which are no test of the changes, it grew the metal in 19 of the 24 that did (RPBE in 4, and rev-vdW-DF2 in 2 if every adsorbate crowds every other), and wrongly in 3 of the 11 that didn't. It was off by 78 K (16%; +58 K) in 18 lowest reported temperatures of growth, against 47 K for guessing, and by 267 K (50%; +255 K) in 8 of decomposition, or 126 K (24%; +37 K) with graphite, against 86 K. Temperatures outside 50 to 650 °C count as those ends, and without graphite 9 of the 15 precursors didn't decompose below 650 °C. Most of the processes that grew the metal burn the ligands of Ru, Rh or Ir, and none confirms the model's growth from a chloride, or of a silicide or an aluminide. The model also missed our pass mark on published processes for Co, Cu, Ni, Pt, W and four nitrides, with no silicide or aluminide among them. They were listed beforehand, but the model was then changed after runs on closely related cycles, and a few weren't calculated. In rev-vdW-DF2 it grew the metal in 13 of 15 that did (7 if every adsorbate crowds every other, and 4 in RPBE), though two of those were only a Cu precursor's own decomposition. The count stayed at 13 until more of nitrogen's steps were added, which made it 14, but that came after these results had been seen, so the gain is no test. It grew the metal in just 2 of 12 more that had been set aside as poorer tests. It grew a conducting nitride in 2 of 10 that did, and only from 450 °C. Of 28 that gave an oxide, another nitride or nothing, it wrongly grew the conductor in 11 (4 with that crowding), and nothing in 14. With O₂ or O₃ as the only co-reactant, all 12 processes of Co, Cu, Ni and W really gave oxides, but it gave the metal in 7. It was off by a mean 122 K (23% of the absolute temperature; +89 K with its sign) in 11 lowest reported temperatures of growth, most of all on the nitrides, against 79 K for guessing their median. In 11 temperatures of decomposition, many only bounds and none on Cu or Ni, it was off by 264 K (51%; +264 K), or 135 K (26%; +84 K) with graphite, against 66 K. Those figures count as 650 °C the 2 that didn't grow below that, and the 7 that didn't decompose (1 with graphite)."], "members": [{"member": "Al₃Ti(110)", "note": "The precursor's carbon has no sink in the model's main runs, so any that stays shuts the face, and limits the growth by assumption. A lack of deposition by the precursor alone, or a window's upper end, is therefore no sign that it's stable. Only bare C atoms and chains become graphite, so any other fragments can jam the face, and delay that by over 100 K. In rev-vdW-DF2 at 350 to 400 °C a dose converts or removes nearly all of the main solid in the one layer within reach, so with a deeper reach it might go on.", "rev-vdW-DF2": 0.0, "r²SCAN+rVV10": 0.0, "optB88-vdW": 0.0, "RPBE": 0.0}, {"member": "γ-TiAl(110)", "note": "The precursor's carbon has no sink in the model's main runs, so any that stays shuts the face, and limits the growth by assumption. A lack of deposition by the precursor alone, or a window's upper end, is therefore no sign that it's stable. In the other limit, if its carbon can also become graphite with no barrier, which may be too easy, the precursor alone first goes on depositing at 325 °C in rev-vdW-DF2. Only bare C atoms and chains become graphite, so any other fragments can jam the face, and delay that by over 100 K. In rev-vdW-DF2 at 350 to 400 °C a dose converts or removes nearly all of the main solid in the one layer within reach, so with a deeper reach it might go on. Near or below the simulated amounts of C* and I*, DFT's layers rebuild the face or react, so their saturation is unsure, and a real face may go on reacting.", "rev-vdW-DF2": 0.0, "r²SCAN+rVV10": 0.0, "optB88-vdW": 0.0, "RPBE": 0.0}], "agreement": {"margin": 25.0, "all methods but RPBE": {"on_each_member's_sign": {"agree": 0, "disagree": 0, "too_close_to_tell": 2}, "on_each_pair's_order": {"agree": 0, "disagree": 0, "too_close_to_tell": 1}}, "all methods": {"on_each_member's_sign": {"agree": 0, "disagree": 0, "too_close_to_tell": 2}, "on_each_pair's_order": {"agree": 0, "disagree": 0, "too_close_to_tell": 1}}, "r²SCAN+rVV10 against rev-vdW-DF2": {"on_each_member's_sign": {"agree": 0, "disagree": 0, "too_close_to_tell": 2}, "on_each_pair's_order": {"agree": 0, "disagree": 0, "too_close_to_tell": 1}, "mean_difference": 0.0, "mean_absolute_difference_as_percent_of_the_mean_size": null, "mean_absolute_difference_in_changes_between_members_as_percent_of_their_mean_size": null}, "optB88-vdW against rev-vdW-DF2": {"on_each_member's_sign": {"agree": 0, "disagree": 0, "too_close_to_tell": 2}, "on_each_pair's_order": {"agree": 0, "disagree": 0, "too_close_to_tell": 1}, "mean_difference": 0.0, "mean_absolute_difference_as_percent_of_the_mean_size": null, "mean_absolute_difference_in_changes_between_members_as_percent_of_their_mean_size": null}, "RPBE against rev-vdW-DF2": {"on_each_member's_sign": {"agree": 0, "disagree": 0, "too_close_to_tell": 2}, "on_each_pair's_order": {"agree": 0, "disagree": 0, "too_close_to_tell": 1}, "mean_difference": 0.0, "mean_absolute_difference_as_percent_of_the_mean_size": null, "mean_absolute_difference_in_changes_between_members_as_percent_of_their_mean_size": null}}}]}